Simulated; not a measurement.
{"formula": "La3Zn2Sb3O14", "space_group": "R-3m", "property": "elastic stiffness", "method": {"name": "r²SCAN, from the stresses under strains of about 1% with the atoms relaxed, at 0 K", "program": "dft", "known_error": "In our tests of r²SCAN on semiconductors and insulators without moments, the bulk modulus was typically 6% from the measured one (167 crystals), and the shear modulus 4%, mostly too high (57)."}, "notes": ["The constants are the independent ones, in Voigt's notation, with x along a and y in the plane of a and b.", "The first three moduli are a polycrystal's, as Hill's means of Reuss's and Voigt's bounds, and they give the sound speeds and the Debye temperature. The hydrostatic bulk modulus is a single crystal's, in the limit of zero pressure. The minimum conductivity is Cahill's estimate of what vibrations alone would carry in the same solid fully disordered, at high temperature, and isn't the crystal's.", "An elastically stable crystal can still have unstable vibrations.", "The values leave out spin–orbit coupling.", "The remaining notes are on the crystal's structure and ground state.", "The gap in r²SCAN is typically 20 to 30% too narrow, by our tests."], "values": {"bulk_modulus_GPa": 166, "shear_modulus_GPa": 81.7, "young_modulus_GPa": 211, "poisson_ratio": 0.29, "elastically_stable": true, "elastic_constants_GPa": {"C11": 268, "C12": 103, "C13": 115, "C33": 300, "C44": 79.7, "C14": 3.4}, "density_g_per_cm3": 6.54, "hydrostatic_bulk_modulus_GPa": 166, "bulk_modulus_bounds_GPa": [166, 167], "shear_modulus_bounds_GPa": [81.6, 81.9], "universal_anisotropy_index": 0.02, "bulk_over_shear_modulus": 2.04, "young_moduli_along_x_y_z_GPa": [208, 208, 228], "linear_compressibilities_along_x_y_z_per_TPa": [2.19, 2.19, 1.65], "longitudinal_sound_speed_km_per_s": 6.49, "transverse_sound_speed_km_per_s": 3.54, "mean_sound_speed_km_per_s": 3.94, "debye_temperature_K": 498, "minimum_lattice_thermal_conductivity_W_per_m_K": 1.4}, "structure": {"cell": {"a": 7.55, "c": 17.551}, "sites": [["La", "9d", 0.5, 0, 0.5], ["Zn", "3a", 0, 0, 0], ["Zn", "3b", 0, 0, 0.5], ["Sb", "9e", 0.5, 0, 0], ["O", "6c", 0, 0, 0.1073], ["O", "18h", 0.1296, 0.8704, 0.6871], ["O", "18h", 0.1442, 0.8558, 0.4428]], "relaxed_in": "r²SCAN", "starting_structure": "a guess, made by putting other elements into another crystal's structure, and relaxing or resizing it with learned potentials"}, "ground_state": {"method": "r²SCAN", "program": "dft", "energy_above_hull_meV_per_atom": 0, "magnetic_order": "none"}, "run_times": {"this_property": ["r²SCAN relaxation in a fixed cell for the elastic constants, 5 runs (22 atoms, 4×4×4 k-mesh): from 8 s (1 step) to 20 s (4 steps) on 16 vCPUs (AMD EPYC), summing to 80 s."]}}